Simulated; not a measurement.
{"formula": "NaDyP2S6", "space_group": "P-1", "property": "effective masses", "method": {"name": "r²SCAN without spin–orbit coupling or phonons, as the bare bands' conductivity masses, averaged over each edge's carriers at 300 K", "program": "Our DFT code and BoltzTraP2 26.3.1", "known_error": "We have no test with 4f electrons in the core, and in our tests against HSE06 with spin–orbit coupling, r²SCAN's mean masses were 8% off for the electrons of 12 semiconductors and 13% off for the holes of nine, which were mostly too light."}, "notes": ["A carrier's mass is the harmonic mean over directions.", "The distance to the next band is the least at one k-point, among the states within 0.1 eV of the edge.", "Real 4f levels, which are left out, can lie within the gap, and then take the place of a band edge.", "Coordinates of k are in the reciprocal axes of the conventional cell.", "The remaining notes are on the crystal's structure and ground state.", "Dy is calculated as trivalent, with its 4f electrons held in the core, so their moment and levels are left out. Its PAW file is pslibrary's, regenerated with an added f projector that was set by agreement with VASP.", "The gap in r²SCAN is usually too narrow, but the 4f levels that are left out, above all Pr's and Tb's, can really lie inside a wide gap, and make the real one narrower still."], "caution": "Some of these results are doubtful; see the notes after them.", "values": {"electron_mass_mₑ": 1.1, "electron_masses_by_direction_mₑ": {"at 6° from [01−1]": 0.68, "at 17° from the normal to the bc plane": 1.5, "at 15° from [111]": 1.8}, "electron_density_of_states_mass_mₑ": 1.2, "effective_density_of_conduction_states_at_300_K_per_cm3": 3.4e+19, "conduction_bottom_at": "zone-boundary point k = (0.5, 0, 0.5)", "distance_to_the_next_conduction_band_eV": 0.33, "hole_mass_mₑ": 2.1, "hole_masses_by_direction_mₑ": {"at 5° from [11−1]": 1.1, "at 15° from [111]": 2.5, "at 13° from [1−10]": 9.3}, "hole_density_of_states_mass_mₑ": 4.7, "effective_density_of_valence_states_at_300_K_per_cm3": 2.5e+20, "valence_top_at": "Γ", "distance_to_the_next_valence_band_eV": 0.07}, "structure": {"cell": {"a": 6.93, "b": 7.15, "c": 9.156, "alpha": 87.07, "beta": 87.99, "gamma": 87.8}, "sites": [["Na", "2i", 0.0309, 0.1026, 0.2231], ["Dy", "2i", 0.4778, 0.6189, 0.2482], ["P", "2i", 0.1481, 0.5391, 0.5283], ["P", "2i", 0.4341, 0.8925, 0.9354], ["S", "2i", 0.1481, 0.5339, 0.7492], ["S", "2i", 0.1966, 0.7895, 0.4275], ["S", "2i", 0.2063, 0.8, 0.0599], ["S", "2i", 0.3332, 0.3367, 0.451], ["S", "2i", 0.3575, 0.3175, 0.0616], ["S", "2i", 0.3719, 0.0195, 0.7411]], "relaxed_in": "r²SCAN", "starting_structure": "a guess, made by putting other elements into another crystal's structure, and relaxing or resizing it with learned potentials"}, "ground_state": {"method": "r²SCAN", "program": "our DFT code", "energy_above_hull_meV_per_atom": 0, "magnetic_order_without_4f_moments": "none"}, "notes_on_the_results": {"notes": ["HSE06 puts the valence top at zone-boundary point k = (0.5, 0.5, 0), so the holes' masses may differ from these."]}, "run_times": {"this_property": ["Our DFT code, r²SCAN single point with band energies, 5 runs (20 atoms, 24 k-points): from 11 s (bands at 61 k-points) to 42 s (bands at 320 k-points) on 16 vCPUs (Intel Xeon), summing to 2.5 min.", "BoltzTraP2, band interpolation and Boltzmann transport (20 atoms, 5 bands, 585 irreducible k-points): 5 s on 4 vCPUs (AMD EPYC).", "Together these used 40 vCPU-minutes."]}}